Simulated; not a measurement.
{"formula": "V2Te9", "space_group": "C2/c", "property": "orbital make-up of the electronic states", "method": {"name": "r²SCAN+rVV10, with Löwdin's projections of the states", "program": "our DFT code", "known_error": "In our tests on 61 crystals, our DFT code and VASP agreed within 0.05 eV on a centre and 1 point on a share nine times in ten, but another choice of orbitals often changes a share by 10 to 60% of itself, and typically moves a centre by 0.1 eV, or by 0.3 for an early metal's d and 0.7 for a metal's p."}, "notes": ["Our DFT code projects the states on free atoms' orbitals, made orthogonal by Löwdin's method, and our own script averages over energy, so counts and shares are approximate.", "A shell's centre is the mean energy of the middle 80% of its filled states, over all its element's atoms, and its marks are the means around their 10% and 90% points. Its count includes its share of the bonds, so a formally empty shell has one too.", "Energies are from the valence-band top, and states are counted down to −17 eV. A shell may have gaps between its marks, so its centre is a mean and needn't be a level. Weight in a distant band can pull a mark far out, and the centre too.", "The shares of the highest filled and the lowest empty state are means over any states that are degenerate with them. Those within 0.3 eV can differ, since a flatter band nearby can outweigh that state.", "The rest of the states lies in shells that aren't named, such as most elements' outer s, or in no orbital, as between the atoms. Most metals' empty p shells aren't projected on, so their neighbours' counts and shares take in part of that weight.", "These states are calculated without spin–orbit coupling, which would split Te 5p.", "The remaining notes are on the crystal's structure and ground state.", "Without a U, the gap in r²SCAN+rVV10 of a compound with moments on an open d shell can be several times too narrow.", "r²SCAN+rVV10 can choose the wrong magnetic order, or give one to a crystal that really has none."], "values": {"filled_shells": {"V 3d": {"electrons_per_atom": 3.9, "centre_eV": -1.41, "lower_mark_eV": -4.3, "upper_mark_eV": -0.3}, "Te 5s": {"electrons_per_atom": 1.9, "centre_eV": -11.13, "lower_mark_eV": -13.1, "upper_mark_eV": -7.1}, "Te 5p": {"electrons_per_atom": 4.1, "centre_eV": -2.83, "lower_mark_eV": -5.7, "upper_mark_eV": -0.7}}, "shares_within_0.3_eV_of_the_valence_band_top_percent": {"Te 5p": 58, "V 3d": 39, "Te 5s": 1, "the rest": 2}, "shares_within_0.3_eV_of_the_conduction_band_bottom_percent": {"Te 5p": 69, "V 3d": 24, "Te 5s": 3, "the rest": 4}, "shares_of_the_highest_filled_state_percent": {"Te 5p": 61, "V 3d": 36, "Te 5s": 1, "the rest": 2}, "shares_of_the_lowest_empty_state_percent": {"Te 5p": 76, "V 3d": 16, "Te 5s": 4, "the rest": 5}}, "structure": {"cell": {"a": 11.591, "b": 13.479, "c": 8.926, "beta": 93.46}, "sites": [["V", "8f", 0.1244, 0.2348, 0.4126], ["Te", "4e", 0, 0.086, 0.25], ["Te", "8f", 0.0648, 0.1515, 0.9484], ["Te", "8f", 0.1009, 0.3202, 0.1185], ["Te", "8f", 0.1637, 0.3362, 0.684], ["Te", "8f", 0.2469, 0.4163, 0.4386]], "relaxed_in": "r²SCAN+rVV10", "starting_structure": "a guess, made by putting other elements into another crystal's structure, and relaxing or resizing it with learned potentials"}, "ground_state": {"method": "r²SCAN+rVV10", "program": "our DFT code", "energy_above_hull_meV_per_atom": 89, "magnetic_order": "antiferromagnetic"}, "run_times": {"this_property": ["Our DFT code, r²SCAN+rVV10 single point with density of states (44 atoms, 36 k-points, 175-point k-mesh for the density of states, spin-polarised): 16 min on 16 vCPUs (AMD EPYC)."]}}